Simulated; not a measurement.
{"property": "nucleation of a metal on a surface: a small cluster, flat against heaped", "metal": "Al", "atoms": 5, "substrate": "bare monoclinic HfO₂(-111)", "series": ["Al clusters on bare monoclinic HfO₂(-111), by the number of atoms", "Clusters of 5 atoms on bare monoclinic HfO₂(-111), by the metal", "Clusters of 5 Al atoms, by the substrate"], "slab": "The slab was cut from the bulk crystal, with 3 trilayers, of which the lowest is held. Its back is bare and relaxed. Its cell has 108 atoms.", "method": "Plane-wave PAW DFT, with a dipole correction, a 2×2 k-mesh and 0.03 eV of Gaussian smearing, from which the energies are extrapolated to none. r²SCAN+rVV10 (cutoff 570 eV) chose the structures. PBEsol (510 eV) and rev-vdW-DF2 (510 eV) relaxed those again wherever they give a value, with no wider search. All are on r²SCAN+rVV10's lattice. In the DFT code each final energy had a search for lower electronic states with collinear spins, which doesn't try every magnetic order. There is no spin–orbit, zero-point or thermal term, and no vibrations were calculated. The free atom is in each method's lowest state, which needn't be the real atom's.", "search": "The learned potentials PET-MAD-S v1.6.0 and PET-OMat-S v1.0.0 (with D3) and a third one relaxed 510 random, grown and altered starts, and any that split or came within 4.3 Å of its periodic image was dropped. r²SCAN+rVV10 at 450 eV on a 1×1 k-mesh shifted off Γ began to relax 25 of their low structures, and went on with 8, of which 3 had the full settings. A potential also chose some of the relaxations' steps, but every structure here ends on DFT's own forces (at most 0.06 eV/Å, or 0.08 in the other relaxed methods).", "definitions": "A cluster is heaped if an atom sits on top of others, or stands over 1.2 Å above one and clearly further from the slab, so an upright one counts. Any other is called flat, and can be tilted, puckered or even three-dimensional. Either may be a saddle. One under which a bond of the slab has parted counts apart, as reacted. Reactions, alloying and defects weren't searched for. But for their difference, the energies are of the lower of flat and heaped, and a positive binding is a gain.", "known_errors": "This method missed our own marks against measurements. In r²SCAN+rVV10, dimers' binding on metals had a median error of 47% (0.09 eV; always guessing the measured median gives 34%), too strong in 6 of 14, with the right sign in 10 of 11 changes over 0.1 eV. Lone atoms' binding, nearly all on metals, had a median error of 26% (0.53 eV; always guessing the measured median gives 15%), too strong in 21 of 26, with the right sign in 48 of 62 changes over 0.1 eV. Whether the flat cluster of six is the lower gave the observed wetting in 50 of 59 pairs, and wrongly said 'wets' in 9 and 'does not wet' in 0, while guessing that metals alone are wetted gets 50. No nitride, silica or passivated face was among these. A search of twice the effort from another seed, on 25 random pairs of this sort, ended over 0.1 eV lower for 8 of 129 structures and as much higher for 1 (by at most 1.2 eV, or 11% of that one's binding against free atoms). It found 6 forms that the first hadn't, and missed 3. With a denser mesh (and a metal one layer thicker) or a wider sheet, the binding per atom of 12 clusters of four against free atoms moved by at most 0.09 eV (2%). Heaped less flat moved by at most 0.11 eV (10% of its mean size), but for one case whose new search missed the lowest heap, by 2.0 eV.", "doubts": ["Some of these results are doubtful; see the notes after them."], "note": "Its flat form's atoms differ in height by 1.1 Å, so that form isn't a level layer.", "energies_eV": {"heaped less flat, for the whole cluster (positive if flat is lower)": {"r²SCAN+rVV10": -0.34, "PBEsol": -0.47, "rev-vdW-DF2": -0.24}, "binding per atom, against lone adatoms": {"r²SCAN+rVV10": 0.54, "PBEsol": 0.59, "rev-vdW-DF2": 0.49}, "binding of the last atom, against a lone adatom": {"r²SCAN+rVV10": 0.92, "PBEsol": 0.93, "rev-vdW-DF2": 0.69}, "energy per atom over the bulk metal": {"r²SCAN+rVV10": 0.77, "PBEsol": 0.84, "rev-vdW-DF2": 0.71}, "binding per atom, against free atoms": {"r²SCAN+rVV10": 2.96, "PBEsol": 2.97, "rev-vdW-DF2": 2.64}, "binding against two clusters, of 3 and 2 atoms": {"r²SCAN+rVV10": 1.52, "PBEsol": 1.54, "rev-vdW-DF2": 1.41}}, "agreement_on_the_sign": {"heaped less flat, for the whole cluster (positive if flat is lower)": "all 3 methods agree", "binding per atom, against lone adatoms": "all 3 methods agree"}, "structures_in_r²SCAN+rVV10": {"surface_cell_ang": [[11.87, 0.0], [-4.94, 11.03]], "flat": {"shape": "planar", "raised_atoms": 0, "distances_between_neighbours_ang": [2.5, 2.59, 2.64, 2.64, 2.64, 2.66, 2.69], "each_atom's_nearest_in_the_slab_ang": ["O 3.14, Hf 3.18", "Hf 3.29", "O 1.90", "O 1.80", "O 1.79"], "heights_over_the_clean_slab's_highest_atom_but_H_ang": [2.11, 1.88, 1.0, 1.75, 1.19], "largest_move_of_a_slab_atom_but_H_ang": 0.38, "bader_charge_e": 1.28, "atoms'_Hirshfeld_moments_muB": [0.1, 0.2, 0.2, -0.1, 0.1], "moment_of_the_cell_muB": 1.0, "highest_filled_and_lowest_empty_level_on_the_mesh_from_the_vacuum_eV": [-4.58, -3.77], "binding_within_the_cluster_lifted_off_and_frozen_eV": 9.02, "binding_of_that_frozen_cluster_to_the_slab_eV": 5.45, "distance_to_its_periodic_image_ang": 7.3, "atoms_from_its_middle_ang": ["Al 0.57 1.69 0.53", "Al -1.78 0.53 0.29", "Al 0.40 -0.70 -0.59", "Al 2.76 0.35 0.16", "Al -1.95 -1.87 -0.39"], "nearest_slab_atoms_ang": ["O -2.87 -2.96 -1.49", "O 3.39 0.59 -1.51", "O 0.78 -0.49 -2.44", "Hf 1.16 -2.58 -2.71", "Hf -1.34 -0.02 -2.93", "O -3.31 -0.62 -2.76", "Hf 1.68 1.56 -2.45", "O 0.61 3.42 -2.10", "O -0.92 -2.06 -3.52", "O -0.07 -4.15 -2.07"]}, "heaped": {"shape": "three-dimensional", "raised_atoms": 1, "distances_between_neighbours_ang": [2.5, 2.51, 2.51, 2.61, 2.61, 2.63, 2.76], "each_atom's_nearest_in_the_slab_ang": ["O 1.80, O 2.00", "Hf 3.38", "O 1.91", "O 1.79", "O 2.98, Hf 3.15"], "heights_over_the_clean_slab's_highest_atom_but_H_ang": [0.71, 1.98, 1.21, 1.26, 1.74], "largest_move_of_a_slab_atom_but_H_ang": 0.29, "atoms'_Hirshfeld_moments_muB": [0.0, 0.0, 0.1, 0.2, 0.3], "moment_of_the_cell_muB": 1.0, "highest_filled_and_lowest_empty_level_on_the_mesh_from_the_vacuum_eV": [-4.31, -3.5], "binding_within_the_cluster_lifted_off_and_frozen_eV": 9.11, "binding_of_that_frozen_cluster_to_the_slab_eV": 5.71, "distance_to_its_periodic_image_ang": 7.9, "atoms_from_its_middle_ang": ["Al -1.16 2.06 -0.67", "Al -0.96 -0.09 0.60", "Al 1.55 -0.96 -0.17", "Al -0.59 -2.46 -0.12", "Al 1.16 1.45 0.36"], "nearest_slab_atoms_ang": ["O -1.52 -3.38 -1.34", "O -1.05 3.74 -1.33", "O 2.10 -0.86 -2.00", "O -1.17 1.50 -2.59", "Hf 0.24 3.07 -2.95", "Hf 0.01 -0.34 -2.63", "O 2.02 3.15 -1.93", "O -3.72 2.98 -1.92", "Hf -3.19 0.79 -2.47", "Hf 3.08 1.20 -2.12", "Hf 2.52 -2.89 -2.50", "O -1.96 -0.95 -2.59", "O 1.29 -4.46 -1.88", "O 0.47 -2.35 -3.29", "Hf -0.49 -4.31 -2.94"]}}, "lone_adatom": {"binding_against_the_free_atom_eV": {"r²SCAN+rVV10": 2.42, "PBEsol": 2.38, "rev-vdW-DF2": 2.15}, "in_r²SCAN+rVV10": {"each_atom's_nearest_in_the_slab_ang": ["O 1.85, O 2.13"], "heights_over_the_clean_slab's_highest_atom_but_H_ang": [0.69], "largest_move_of_a_slab_atom_but_H_ang": 0.27, "bader_charge_e": 0.68, "atoms'_Hirshfeld_moments_muB": [0.2], "moment_of_the_cell_muB": 1.0, "highest_filled_and_lowest_empty_level_on_the_mesh_from_the_vacuum_eV": [-4.14, -3.0]}}, "free_atom's_unpaired_electrons": {"r²SCAN+rVV10": 1.0, "PBEsol": 1.0, "rev-vdW-DF2": 1.0, "HSE06+D3(BJ)": 1.0}, "bulk_metal_cohesive_energy_eV": {"r²SCAN+rVV10": 3.74, "PBEsol": 3.81, "rev-vdW-DF2": 3.35}, "clean_slab_in_r²SCAN+rVV10": {"band_edges_from_the_vacuum_on_a_2x2_mesh_through_Gamma_eV": [-6.84, -2.35]}, "other_runs": "Those of the lone adatom, the clean slab and the other references are in this pair's record of two atoms, and each smaller cluster's in its own.", "notes_on_the_results": {"doubts": ["With 1 Al a reacted structure lies lower in r²SCAN+rVV10, so the intact ones that the energies use are only metastable."]}, "run_times": ["relaxations with a learned potential, and not DFT, 5 runs (113 atoms): 2 to 26 s each on one shared H100.", "search for a cluster's structures on the learned potential PET-MAD-S v1.6.0 (113 atoms): 858 s on 8 vCPUs (Intel Xeon).", "search for a cluster's structures on the learned potential PET-OMat-S v1.0.0 (113 atoms): 600 s on 8 vCPUs (Intel Xeon).", "r²SCAN+rVV10 points of a first look at a cluster, in the DFT code, 7 runs (113 atoms): 231 to 887 s each on 8 vCPUs (AMD EPYC, Intel Xeon).", "r²SCAN+rVV10 points of a first look at a cluster (first steps chosen on PET-MAD-S v1.6.0, corrected to them), in the DFT code, 11 runs (113 atoms): 308 to 1,589 s each on 8 vCPUs (AMD EPYC, Intel Xeon).", "r²SCAN+rVV10 points of a first look at a cluster (first steps chosen on PET-OMat-S v1.0.0, corrected to them), in the DFT code, 7 runs (113 atoms): 212 to 2,103 s each on 8 vCPUs (AMD EPYC, Intel Xeon).", "r²SCAN+rVV10 points that relax a cluster (first steps chosen on PET-MAD-S v1.6.0, corrected to them), in the DFT code, 4 runs (113 atoms): 570 to 2,316 s each on 8 vCPUs (Intel Xeon).", "r²SCAN+rVV10 points that relax a cluster (first steps chosen on PET-OMat-S v1.0.0, corrected to them), in the DFT code, 2 runs (113 atoms): 688 to 883 s each on 8 vCPUs (AMD EPYC, Intel Xeon).", "r²SCAN+rVV10 points that relax a cluster, in the DFT code, 2 runs (113 atoms): 182 to 394 s each on 8 vCPUs (AMD EPYC).", "r²SCAN+rVV10 points that relax a cluster, with the search for lower states, in the DFT code, 2 runs (113 atoms): 2,453 to 4,172 s each on 16 vCPUs (Intel Xeon).", "r²SCAN+rVV10 points that relax a cluster, with the search for lower states (first steps chosen on PET-OMat-S v1.0.0, corrected to them), in the DFT code (113 atoms): 1,407 s on 16 vCPUs (Intel Xeon).", "PBEsol points that relax a cluster, with the search for lower states, in the DFT code (113 atoms): 346 s on 16 vCPUs (AMD EPYC).", "rev-vdW-DF2 points that relax a cluster, with the search for lower states, in the DFT code (113 atoms): 1,007 s on 16 vCPUs (Intel Xeon).", "r²SCAN+rVV10 single points of a cluster lifted off its slab, with the search for lower states, in the DFT code, 2 runs (5 atoms): 122 to 136 s each on 8 vCPUs (AMD EPYC 9755).", "PBEsol points that relax a cluster, with the search for lower states (first steps chosen on PET-OMat-S v1.0.0, corrected to them), in the DFT code (113 atoms): 372 s on 16 vCPUs (AMD EPYC).", "rev-vdW-DF2 points that relax a cluster, with the search for lower states (first steps chosen on PET-OMat-S v1.0.0, corrected to them), in the DFT code (113 atoms): 778 s on 16 vCPUs (AMD EPYC 9755)."]}